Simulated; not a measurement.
{"formula": "RaSrYNbO6", "space_group": "C2/c", "property": "orbital make-up of the electronic states", "method": {"name": "r²SCAN, with Löwdin's projections of the states", "program": "our DFT code", "known_error": "In our tests on 61 crystals, our DFT code and VASP agreed within 0.05 eV on a centre and 1 point on a share nine times in ten, but another choice of orbitals often changes a share by 10 to 60% of itself, and typically moves a centre by 0.1 eV, or by 0.3 for an early metal's d and 0.7 for a metal's p."}, "notes": ["Our DFT code projects the states on free atoms' orbitals, made orthogonal by Löwdin's method, and our own script averages over energy, so counts and shares are approximate.", "A shell's centre is the mean energy of the middle 80% of its filled states, over all its element's atoms, and its marks are the means around their 10% and 90% points. Its count includes its share of the bonds, so a formally empty shell has one too.", "What a shell has below the lowest energy that is counted, as in the 2s bands of N, O and F, is left out, so its count can be short.", "Energies are from the valence-band top, and states are counted down to −12 eV. A shell may have gaps between its marks, so its centre is a mean and needn't be a level. Weight in a distant band can pull a mark far out, and the centre too.", "The shares of the highest filled and the lowest empty state are means over any states that are degenerate with them. Those within 0.3 eV can differ, since a flatter band nearby can outweigh that state.", "The rest of the states lies in shells that aren't named, such as most elements' outer s, or in no orbital, as between the atoms. Most metals' empty p shells aren't projected on, so their neighbours' counts and shares take in part of that weight.", "The empty d shells of Ra and Sr are projected on for the shares, and not for the counts.", "The d shells of Ra, Sr and Y are wide enough to take in part of the neighbours' states, so their weight in the filled states can be too high.", "The values leave out spin–orbit coupling.", "The remaining notes are on the crystal's structure and ground state.", "Nearly all the compounds of Ra from which the hull is built are copies of like elements' compounds, so a missing competing phase is likelier than usual.", "In a wide-gap oxide of Ti, V, Nb, Ta, Mo or W, the gap in r²SCAN is typically 0 to 15% below the measured edge of absorption, by our tests."], "values": {"filled_shells": {"Y 4d": {"electrons_per_atom": 1.3, "centre_eV": -2.23, "lower_mark_eV": -4.6, "upper_mark_eV": -0.8}, "Nb 4d": {"electrons_per_atom": 2.6, "centre_eV": -3.11, "lower_mark_eV": -3.8, "upper_mark_eV": -2.3}, "O 2p": {"electrons_per_atom": 5.1, "centre_eV": -1.56, "lower_mark_eV": -3.4, "upper_mark_eV": -0.3}}, "shares_within_0.3_eV_of_the_valence_band_top_percent": {"O 2p": 95, "Sr 4d": 1, "Ra 6d": 1, "the rest": 3}, "shares_within_0.3_eV_of_the_conduction_band_bottom_percent": {"Nb 4d": 62, "Y 4d": 20, "O 2p": 9, "Sr 4d": 3, "Ra 6d": 3, "the rest": 3}, "shares_of_the_highest_filled_state_percent": {"O 2p": 96, "Ra 6d": 2, "the rest": 1}, "shares_of_the_lowest_empty_state_percent": {"Nb 4d": 66, "Y 4d": 21, "O 2p": 4, "Sr 4d": 4, "Ra 6d": 2, "the rest": 2}}, "structure": {"cell": {"a": 8.408, "b": 8.448, "c": 8.403, "beta": 90.05}, "sites": [["Ra", "4e", 0, 0.5053, 0.25], ["Sr", "4e", 0, 0.0089, 0.25], ["Y", "4c", 0.25, 0.25, 0], ["Nb", "4d", 0.25, 0.25, 0.5], ["O", "8f", 0.015, 0.226, 0.5377], ["O", "8f", 0.2113, 0.2395, 0.2649], ["O", "8f", 0.2342, 0.4854, 0.4974]], "relaxed_in": "r²SCAN", "starting_structure": "a guess, made by putting other elements into another crystal's structure, with its cell estimated from like compounds, by learned potentials and a fit to DFT's volumes"}, "ground_state": {"method": "r²SCAN", "program": "our DFT code", "energy_above_hull_meV_per_atom": 29, "magnetic_order": "none"}, "notes_on_the_results": {"notes": ["The remaining notes are on the crystal's structure and ground state.", "The crystal's relaxation began in space group P-1 with 20 atoms in the primitive cell, and ended within 0.03 Å of the higher symmetry of space group C2/c."]}, "run_times": {"this_property": ["Our DFT code, r²SCAN single point with density of states, 2 runs (20 atoms, 75 k-points, 700-point k-mesh for the density of states): 2.0 min each on 16 vCPUs (Intel Xeon).", "Of these, the runs added for the analysis of the shells (methods run: r²SCAN) used 33 vCPU-minutes.", "Of these, the runs added for the analysis of the band edges (methods run: r²SCAN) used 33 vCPU-minutes.", "A calculation may also rest on runs that weren't added for it."]}}